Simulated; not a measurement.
{"series": "Pairs of an interstitial O with a defect on a site of Zr in monoclinic ZrO2, at the charge 0", "what_changes": "the partner", "about": "These values are gathered from the members' own records, and the series may have further members that aren't given here. A pair of members is compared in the methods that have both. The methods disagree on it if two put it in opposite orders, each by more than any stated margin, and it's otherwise too close to tell if one is within that margin. Signs are counted likewise. A percentage is null where the mean size is within the margin. Agreement between methods doesn't show that they're right.", "quantities": [{"quantity": "the relaxation volume, in Å³", "methods_and_checks": ["Plane-wave PAW DFT, from supercells' stresses, with each method on its own lattice. Against measurements, and as a share of their mean size, HSE06 missed the volumes of 12 dopants in Si, Ge, GaAs and diamond by 20% on average, the pressure shifts of 16 levels in Si, Ge, GaAs and InP by 19%, and the traceless dipoles of 6 defects in Si and diamond by 26%, with every clear sign right. Most of those levels' shifts are largely the band's own. No other host was checked, and so no oxide or nitride."], "members": [{"member": "Ge on a site of Zr", "HSE06": 7.4, "DD-r²SCAN": 8.7, "r²SCAN": 9.0}, {"member": "Si on a site of Zr", "HSE06": -0.9, "DD-r²SCAN": 0.0, "r²SCAN": 0.2}, {"member": "Ti on a site of Zr", "HSE06": 1.3, "DD-r²SCAN": 3.9, "r²SCAN": 4.4}], "agreement": {"margin": 0.7, "all methods": {"on_each_member's_sign": {"agree": 2, "disagree": 0, "too_close_to_tell": 1}, "on_each_pair's_order": {"agree": 3, "disagree": 0}}, "DD-r²SCAN against HSE06": {"on_each_member's_sign": {"agree": 2, "disagree": 0, "too_close_to_tell": 1}, "on_each_pair's_order": {"agree": 3, "disagree": 0}, "mean_difference": 1.6, "mean_absolute_difference_as_percent_of_the_mean_size": 50.0, "mean_absolute_difference_in_changes_between_members_as_percent_of_their_mean_size": 20.5}, "r²SCAN against HSE06": {"on_each_member's_sign": {"agree": 2, "disagree": 0, "too_close_to_tell": 1}, "on_each_pair's_order": {"agree": 3, "disagree": 0}, "mean_difference": 1.93, "mean_absolute_difference_as_percent_of_the_mean_size": 60.4, "mean_absolute_difference_in_changes_between_members_as_percent_of_their_mean_size": 24.1}}}]}